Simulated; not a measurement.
{"title": "N dissolved in MoP, between its sites and at its vacancies", "series": ["Light impurities in MoP, at Mo vacancies", "Light impurities in MoP, at P vacancies", "Light impurities in MoP, between the sites", "N in conducting borides, oxides and phosphides, at vacancies", "N in conducting borides, oxides and phosphides, between the sites"], "method": "Plane-wave PAW DFT in VASP 6.6.1, in a neutral periodic cell of the ideal crystal, of fixed size, with no spin–orbit coupling. The supercells have no spin, though PBEsol tested the guest's main structures for a moment. The learned potentials PET-OMat-S 1.0 and PET-MAD-S 1.6 proposed structures and shaped the optimiser's steps, and give none of the values. r²SCAN relaxed them with quicker settings: a coarse 2×2×2 k-mesh, a smearing of 0.2 eV, a cutoff of 400 eV, and softer PAW datasets, some with fewer semicore shells. Those also gave the guest's force constants, by central differences with the host held still. Its final energies are single points at 500 eV, with the recommended or harder datasets, on a 5×5×5 mesh in the coarse mesh's density (Harris's energy), extrapolated from a smearing of 0.1 eV to none. For those each structure was given any symmetry that it had within 0.1 Å, and stretched to those datasets' lattice, which was relaxed at 800 eV. r²SCAN+rVV10, PBEsol and RPBE gave single points at those structures on the coarse mesh, stretched to each one's own lattice (for r²SCAN+rVV10 only to first order, by the pressure), and take r²SCAN's correction for the mesh and its force constants. Each relaxed its own gases and elements.", "search": "Each potential relaxed the guest from starts all over the crystal and within 2.8 Å of each vacancy, and shook the lowest forms. Forms with a neighbour of another element in the vacancy, and the guest at that neighbour's site, were also sought. r²SCAN screened the unlike low ones by single points, and relaxed the likeliest. A lower form can be missed, and the guest meets no other defect or guest. Twenty random cases were searched again, harder and from another seed but with the same potentials. They gave no lower interstitial, and one trap that was 0.04 eV lower. ", "definitions": "A solution energy is that of putting one guest atom in the crystal, in the lowest form found, and is positive where that costs energy. It's static unless it has the zero-point energies, of the guest and the gas alone. At a vacancy the guest may take the empty site or lie beside it, and the removed atom joins its own pure element (body-centred cubic Mo; black P), so those energies are lower in a crystal that is poor in that element, and the sites are not for one equilibrium. A binding energy is that gained when an interstitial guest meets a vacancy that is already there. A solubility is the guests per host atom in equilibrium with 1 bar of each named gas, for an ideal gas and guests that don't meet. Above about −2 it only says how far the guest's activity must fall for the solution to be dilute, and any compound that the guest forms with the host would cap it. Values at a temperature count the guest's own harmonic vibrations and its equivalent places, but not the host's vibrations, expansion, melting or changes of phase, which can be worth a decade or two. A relaxation volume is the defect's swelling of the crystal at a fixed shape: the rise in the cell's pressure times its volume, over the bulk modulus for an even scaling of the perfect crystal. A free crystal's can differ much where the crystal is anisotropic or its atoms shift under pressure, and a small one even in sign. The strain energy is roughly what the even swelling would release, and hasn't been taken off.", "known_errors": "We found no sound measurement for this sort of guest and host, so these values are unchecked. In tests, a still finer mesh moved solution and binding energies by up to 0.07 eV (6%) in eight cases, harder datasets at 600 eV by up to 0.04 eV (1%) in six, and a self-consistent density moved five solution energies by up to 0.03 eV (1%). Seventeen metals' vacancies were within 3% of a second program's. The fine mesh's own correction can be 0.6 eV (20 to 60%), so the other methods, which borrow it, aren't wholly independent. The cell's size wasn't tested. Relaxation volumes come from the coarse mesh, and were up to 12% off for five interstitials, and probably about 20% for copper's vacancy, though one doubtful test gave 50%.", "host": {"name": "MoP", "structure": "WC type", "space_group": "P-6m2 (187)", "r²SCAN lattice constants, Å": [3.237, 3.237, 3.184], "r²SCAN bulk modulus, under a uniform stretch with no relaxation, GPa": 233, "supercell": "128 sites, about 13 Å or more from their images", "formation energy, eV per atom": {"r²SCAN": -0.7, "r²SCAN+rVV10": -0.72, "PBEsol": -0.76, "RPBE": -0.63}, "r²SCAN mean Bader charges, e": {"Mo": 0.76, "P": -0.76}}, "forms": {"as an interstitial": {"solution energy, eV": {"from N₂ gas": {"static": {"r²SCAN": 2.49, "r²SCAN+rVV10": 2.45, "PBEsol": 2.5, "RPBE": 2.87}, "with zero-point energies": {"r²SCAN": 2.54, "r²SCAN+rVV10": 2.5, "PBEsol": 2.55, "RPBE": 2.93}}, "from NH₃, leaving H₂": {"static": {"r²SCAN": 3.48, "r²SCAN+rVV10": 3.44, "PBEsol": 3.73, "RPBE": 3.69}, "with zero-point energies": {"r²SCAN": 3.09, "r²SCAN+rVV10": 3.05, "PBEsol": 3.35, "RPBE": 3.32}}}, "agreement": "r²SCAN, r²SCAN+rVV10, PBEsol and RPBE put the static solution energy from N₂ gas from 2.45 to 2.87 eV, a spread of 17% of r²SCAN's value.", "log₁₀ of the solubility in this form": {"under N₂": {"100 °C": {"r²SCAN": -38.7, "r²SCAN+rVV10": -38.1, "PBEsol": -38.8, "RPBE": -43.9}, "400 °C": {"r²SCAN": -23.6, "r²SCAN+rVV10": -23.2, "PBEsol": -23.6, "RPBE": -26.5}, "800 °C": {"r²SCAN": -16.5, "r²SCAN+rVV10": -16.3, "PBEsol": -16.6, "RPBE": -18.3}}, "under NH₃ and H₂": {"100 °C": {"r²SCAN": -41.9, "r²SCAN+rVV10": -41.4, "PBEsol": -45.4, "RPBE": -45.0}, "400 °C": {"r²SCAN": -22.8, "r²SCAN+rVV10": -22.5, "PBEsol": -24.7, "RPBE": -24.5}, "800 °C": {"r²SCAN": -13.8, "r²SCAN+rVV10": -13.6, "PBEsol": -15.0, "RPBE": -14.8}}}, "r²SCAN's lowest form": {"form": "The guest lies 0.87 Å from the nearest site, which is one of P. Site with no atom of its own within 0.7 Å: P (0.9 Å from the guest). An atom of P (1.6 Å from the guest) lies off the sites, or shares one.", "guest's nearest atoms' distances, Å": {"P": [1.61], "Mo": [2.04, 2.04, 2.04]}, "guest's Bader charge, e": -1.68, "guest's Bader volume, Å³": 9.7, "quanta of the guest's vibrations, meV": [73, 73, 115], "relaxation volume, Å³": 12.4, "strain energy of the fixed cell, eV": 0.06, "atoms around the guest (x y z from it, Å)": "P 0.00 0.00 -1.61; Mo 0.00 -1.88 0.78; Mo 1.63 0.94 0.78; Mo -1.63 0.94 0.78; P 0.00 0.00 2.45; Mo 0.00 -2.07 -2.54; Mo 1.79 1.04 -2.54; Mo -1.79 1.04 -2.54; P -1.62 -2.81 -0.86; P 1.62 -2.81 -0.86; P 3.24 0.00 -0.86; P -3.24 0.00 -0.86; P 1.62 2.81 -0.86; P -1.62 2.81 -0.86"}}, "at the Mo vacancy": {"lone vacancy's formation energy, eV": {"r²SCAN": 2.3, "r²SCAN+rVV10": 2.41, "PBEsol": 2.4, "RPBE": 2.09}, "solution energy, with the making of the vacancy, eV": {"from N₂ gas": {"static": {"r²SCAN": 3.93, "r²SCAN+rVV10": 3.87, "PBEsol": 3.64, "RPBE": 4.05}, "with zero-point energies": {"r²SCAN": 3.95, "r²SCAN+rVV10": 3.89, "PBEsol": 3.66, "RPBE": 4.08}}, "from NH₃, leaving H₂": {"static": {"r²SCAN": 4.92, "r²SCAN+rVV10": 4.86, "PBEsol": 4.87, "RPBE": 4.87}, "with zero-point energies": {"r²SCAN": 4.5, "r²SCAN+rVV10": 4.44, "PBEsol": 4.46, "RPBE": 4.47}}}, "binding energy, eV": {"static": {"r²SCAN": 0.87, "r²SCAN+rVV10": 0.99, "PBEsol": 1.26, "RPBE": 0.91}, "with zero-point energies": {"r²SCAN": 0.9, "r²SCAN+rVV10": 1.02, "PBEsol": 1.29, "RPBE": 0.94}}, "agreement": "r²SCAN, r²SCAN+rVV10, PBEsol and RPBE put the static binding energy from 0.87 to 1.26 eV, a spread of 45% of r²SCAN's value.", "log₁₀ of the vacancies per host atom that would trap half of the guests": {"100 °C": {"r²SCAN": -12.5, "r²SCAN+rVV10": -14.2, "PBEsol": -17.8, "RPBE": -13.1}, "400 °C": {"r²SCAN": -7.2, "r²SCAN+rVV10": -8.1, "PBEsol": -10.1, "RPBE": -7.5}, "800 °C": {"r²SCAN": -4.7, "r²SCAN+rVV10": -5.3, "PBEsol": -6.6, "RPBE": -4.9}}, "in r²SCAN": {"form": "The guest lies 1.17 Å from the nearest site, which is one of Mo. Site with no atom of its own within 0.7 Å: Mo (1.2 Å from the guest).", "guest's nearest atoms' distances, Å": {"P": [1.79, 1.79, 1.79], "Mo": [2.17]}, "guest's Bader charge, e": -1.87, "guest's Bader volume, Å³": 11.2, "quanta of the guest's vibrations, meV": [61, 70, 70], "relaxation volume, Å³": -2.0, "strain energy of the fixed cell, eV": 0.0, "atoms around the guest (x y z from it, Å)": "P 0.00 1.76 0.29; P 1.53 -0.88 0.29; P -1.53 -0.88 0.29; Mo 0.00 0.00 2.17; P 0.00 1.83 -2.76; P 1.59 -0.92 -2.76; P -1.59 -0.92 -2.76; Mo 3.26 0.01 -1.19; Mo -3.26 0.01 -1.19; Mo -1.64 2.82 -1.19; Mo 1.64 2.82 -1.19; Mo 1.62 -2.83 -1.19; Mo -1.62 -2.83 -1.19"}}, "at the P vacancy": {"lone vacancy's formation energy, eV": {"r²SCAN": 3.19, "r²SCAN+rVV10": 3.32, "PBEsol": 3.19, "RPBE": 2.77}, "solution energy, with the making of the vacancy, eV": {"from N₂ gas": {"static": {"r²SCAN": 2.15, "r²SCAN+rVV10": 2.05, "PBEsol": 2.06, "RPBE": 2.41}, "with zero-point energies": {"r²SCAN": 2.13, "r²SCAN+rVV10": 2.03, "PBEsol": 2.04, "RPBE": 2.4}}, "from NH₃, leaving H₂": {"static": {"r²SCAN": 3.15, "r²SCAN+rVV10": 3.05, "PBEsol": 3.29, "RPBE": 3.23}, "with zero-point energies": {"r²SCAN": 2.68, "r²SCAN+rVV10": 2.58, "PBEsol": 2.84, "RPBE": 2.79}}}, "binding energy, eV": {"static": {"r²SCAN": 3.52, "r²SCAN+rVV10": 3.71, "PBEsol": 3.63, "RPBE": 3.23}, "with zero-point energies": {"r²SCAN": 3.6, "r²SCAN+rVV10": 3.79, "PBEsol": 3.7, "RPBE": 3.3}}, "agreement": "r²SCAN, r²SCAN+rVV10, PBEsol and RPBE put the static binding energy from 3.23 to 3.71 eV, a spread of 14% of r²SCAN's value.", "log₁₀ of the vacancies per host atom that would trap half of the guests": {"100 °C": {"r²SCAN": -49.0, "r²SCAN+rVV10": -51.6, "PBEsol": -50.4, "RPBE": -45.1}, "400 °C": {"r²SCAN": -27.6, "r²SCAN+rVV10": -29.0, "PBEsol": -28.4, "RPBE": -25.4}, "800 °C": {"r²SCAN": -17.7, "r²SCAN+rVV10": -18.6, "PBEsol": -18.2, "RPBE": -16.3}}, "in r²SCAN": {"form": "The guest is on a site of P, 0.07 Å from its centre.", "guest's nearest atoms' distances, Å": {"Mo": [2.3, 2.3, 2.3, 2.41, 2.41, 2.41]}, "guest's Bader charge, e": -1.31, "guest's Bader volume, Å³": 11.2, "quanta of the guest's vibrations, meV": [22, 46, 46], "relaxation volume, Å³": -8.1, "strain energy of the fixed cell, eV": 0.03, "atoms around the guest (x y z from it, Å)": "Mo 0.00 -1.77 -1.47; Mo -1.53 0.88 -1.47; Mo 1.53 0.88 -1.47; Mo 0.00 -1.78 1.62; Mo -1.54 0.89 1.62; Mo 1.54 0.89 1.62; P 0.00 0.00 -3.12; P 3.22 0.00 0.07; P -3.22 0.00 0.07; P -1.61 2.79 0.07; P 1.61 2.79 0.07; P 1.61 -2.79 0.07; P -1.61 -2.79 0.07; P 0.00 0.00 3.25"}}}, "run_times": ["a perfect crystal, relaxed in r²SCAN in VASP, 4 runs (1 to 4 atoms): 63 to 2,263 s each on 32 vCPUs (AMD EPYC, Intel Xeon).", "a perfect crystal, relaxed in PBEsol in VASP, 3 runs (1 to 4 atoms): 40 to 911 s each on 32 vCPUs (AMD EPYC).", "a perfect crystal, relaxed in RPBE in VASP, 3 runs (1 to 4 atoms): 49 to 3,740 s each on 32 vCPUs (AMD EPYC, Intel Xeon).", "a perfect crystal, relaxed in r²SCAN+rVV10 in VASP, 3 runs (1 to 4 atoms): 50 to 1,752 s each on 32 vCPUs (AMD EPYC).", "a reference gas, relaxed in r²SCAN in VASP, with its vibrations, 3 runs (2 to 4 atoms): 197 to 542 s each on 16 vCPUs (AMD EPYC).", "a reference gas, relaxed in PBEsol in VASP, with its vibrations, 3 runs (2 to 4 atoms): 131 to 211 s each on 16 vCPUs (AMD EPYC).", "a reference gas, relaxed in RPBE in VASP, with its vibrations, 3 runs (2 to 4 atoms): 90 to 210 s each on 16 vCPUs (AMD EPYC).", "a reference gas, relaxed in r²SCAN+rVV10 in VASP, with its vibrations, 3 runs (2 to 4 atoms): 550 to 1,448 s each on 16 vCPUs (AMD EPYC).", "single points in r²SCAN and r²SCAN+rVV10 in VASP, with Bader charges by critic2, and r²SCAN's levels on the fine mesh, 8 runs (127 to 129 atoms): 3,265 to 6,470 s each on 32 vCPUs (AMD EPYC, Intel Xeon).", "a PBEsol single point in VASP, on the coarse mesh, 8 runs (127 to 129 atoms): 669 to 1,319 s each on 16 vCPUs (AMD EPYC, Intel Xeon).", "a RPBE single point in VASP, on the coarse mesh, 8 runs (127 to 129 atoms): 828 to 1,306 s each on 16 vCPUs (AMD EPYC, Intel Xeon).", "a search for forms and paths with the learned potential PET-OMat-S 1.0, which only proposes structures (129 atoms): 665 s on 8 vCPUs (Intel Xeon).", "a search for forms and paths with the learned potential PET-MAD-S 1.6, which only proposes structures (129 atoms): 1,840 s on 8 vCPUs (AMD EPYC).", "the choice of the next runs, with any further paths from the learned potential PET-OMat-S 1.0, 4 runs: 2 to 3 s each on 4 vCPUs (AMD EPYC).", "a r²SCAN single point in VASP, to screen a proposed structure, 19 runs (127 to 129 atoms): 614 to 1,971 s each on 16 vCPUs (AMD EPYC, Intel Xeon).", "a r²SCAN relaxation in VASP, with the guest's force constants, 4 runs (128 to 129 atoms): 2,057 to 2,984 s each on 32 vCPUs (AMD EPYC, Intel Xeon).", "a r²SCAN search for a saddle in VASP, with the guest's force constants and a descent to its ends, 2 runs (129 atoms): 5,698 to 7,514 s each on 32 vCPUs (AMD EPYC, Intel Xeon).", "PBEsol single points in VASP, with and without spin, 4 runs (128 to 129 atoms): 1,986 to 3,313 s each on 16 vCPUs (AMD EPYC, Intel Xeon).", "a search for single sites' forms with the learned potential PET-MAD-S 1.6, which only proposes structures, 2 runs (127 atoms): 249 to 324 s each on 4 vCPUs (Intel Xeon).", "a search for single sites' forms with the learned potential PET-OMat-S 1.0, which only proposes structures, 2 runs (127 atoms): 168 to 253 s each on 4 vCPUs (Intel Xeon).", "a r²SCAN relaxation in VASP, 2 runs (127 atoms): 1,623 to 1,625 s each on 32 vCPUs (AMD EPYC).", "a search for the guest's forms at a vacancy with the learned potential PET-OMat-S 1.0, which only proposes structures, 4 runs (128 atoms): 93 to 192 s each on 8 vCPUs (AMD EPYC, Intel Xeon).", "a search for the guest's forms at a vacancy with the learned potential PET-MAD-S 1.6, which only proposes structures, 2 runs (128 atoms): 182 to 256 s each on 8 vCPUs (Intel Xeon)."]}